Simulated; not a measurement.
{"formula": "LaAg(SeO4)2", "space_group": "P-1", "property": "band gap", "method": {"name": "HSE06, without phonons or spin–orbit coupling, but for the values that name the coupling", "program": "dft"}, "notes": ["Coordinates of k are in the reciprocal axes of the conventional cell."], "values": {"band_gap_eV": 4.28, "gap_type": "indirect", "valence_top_at": "zone-boundary point k = (0.5, −0.5, 0)", "conduction_bottom_at": "Γ", "least_direct_gap_eV": 4.54, "least_direct_gap_at": "Γ", "band_gap_with_spin_orbit_eV": 4.2}, "structure": {"cell": {"a": 6.705, "b": 7.208, "c": 7.426, "alpha": 81.69, "beta": 82.12, "gamma": 89.16}, "sites": [["Ag", "2i", 0.0679, 0.1867, 0.2106], ["La", "2i", 0.3552, 0.6953, 0.304], ["Se", "2i", 0.1344, 0.3143, 0.715], ["Se", "2i", 0.4303, 0.7863, 0.7906], ["O", "2i", 0.0012, 0.8509, 0.345], ["O", "2i", 0.0325, 0.5183, 0.2562], ["O", "2i", 0.255, 0.241, 0.8897], ["O", "2i", 0.2833, 0.8052, 0.9831], ["O", "2i", 0.2867, 0.7879, 0.6271], ["O", "2i", 0.3209, 0.3883, 0.5492], ["O", "2i", 0.4061, 0.0394, 0.264], ["O", "2i", 0.4412, 0.4077, 0.1812]], "relaxed_in": "r²SCAN", "starting_structure": "a guess, made by putting other elements into another crystal's structure, and relaxing or resizing it with learned potentials"}, "ground_state": {"method": "r²SCAN", "program": "dft", "energy_above_hull_meV_per_atom": 0, "band_gap_eV": 2.88, "magnetic_order": "none"}, "notes_on_the_results": {"notes": ["The gap with spin–orbit coupling is HSE06's, less the 0.08 eV that the coupling takes from the gap in r²SCAN on this structure."], "on_the_method": {"known_error": "In our tests on crystals other than halides to which it gave 4 to 6 eV, HSE06 missed 14 measured band gaps by 0.4 eV on average, nearly always too narrow, and 28 edges of absorption by as much, either way."}}, "run_times": {"this_property": ["HSE06 single point (24 atoms, 36 k-points): 4.7 min on 16 vCPUs (AMD EPYC).", "r²SCAN+SOC single point with band energies (24 atoms, 36 k-points, with a search for the band edges): 24 min on 16 vCPUs (AMD EPYC).", "Together these used 7.7 vCPU-hours.", "Of these, the runs added for a study of the band edges with spin–orbit coupling used 6.5 vCPU-hours."]}}